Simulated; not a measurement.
{"material": "Pm-3m SrTl(100) on P2₁/c As₂Se₃(010)", "family": "metals on semiconductors and insulators", "design": {"substrate": "As2Se3", "film": "SrTl", "fit": 1}, "method": "One abrupt interface between two stoichiometric slabs in vacuum, at 0 K, with the film strained to the substrate. Indices are on the axes of each space group's standard setting. Each crystal was relaxed beforehand in r²SCAN+rVV10 in VASP. The learned potential PET-MAD ranked its faces and endings, and with D3 chose the arrangement, and but for magnetic metals and some other magnets set the film's thinning and inner displacements and each slab's far face, which DFT holds as they are. r²SCAN+rVV10 in our DFT code (PAW, 480 eV, dipole correction) relaxed up to 6 Å on each side of the interface, and the same atoms of each slab alone, for up to three pairs of endings. The values are those of the pair with the highest work of separation less the cost of its two cuts, which is the potential's less what the bare slabs gain in DFT. Band edges are those of the unstrained bulk crystals in HSE06, plus any spin–orbit shift from r²SCAN in VASP, lined up by the atoms' potentials in each slab's middle, and followed to the interface along any field there.", "check_against_measurements": {"summary": "The barriers were compared with published measurements on 249 pairs, whatever face was measured and with a pair's two barriers related by its measured gap, and were 0.45 eV off for electrons and 0.53 for holes (root mean square), with the largest misses on wide gaps. Their differences between two substrates under one metal beat predicting none, though for electrons only narrowly without the gaps of over 5 eV, but those between two metals on one substrate didn't: they were 0.44 eV off against 0.38, though 70% of those measured at 0.2 eV or more had the right sign. The works were compared with those of 62 pairs, mostly from liquid drops on ceramics or glass and then raised by 28% (the median by which the solid metals' calculated surface energies exceed their liquids' measured surface tensions), and were 0.76 J/m² too high on average, most of all on nitrides, SiC and diamond, and their differences were worse than predicting none (1.04 against 0.54 J/m²). The dipole is unchecked. Where two metals' barriers were calculated to differ by 0.65 eV or more, the measured difference was typically a third of that, so a ranking of metals is the calculation's, and may not hold in real contacts. The 25 electron barriers that were calculated at 0.6 eV or less, with 1.5 eV or more for holes, were 0.5 eV too low on average. About a fifth of the library was added after this comparison: most of its magnets, ordered alloys and semimetals, every crystal of over 24 atoms, and those with Pr, Nd or a noble gas. Eleven electron barriers with those metals, seven of them Cr's, were then 0.77 eV off, or 0.43 without Cr on BN, which was 2.2 eV too low. Three more were stopped unfinished.", "properties": {"electron barrier": {"bar": "missed, with an error in a change of substrate of 0.63 eV, against a bar of 0.40 and 1.31 for predicting no change", "least_change_taken_as_resolved": "0.65 eV"}, "hole barrier": {"bar": "missed, with an error in a change of substrate of 0.80 eV, against a bar of 0.40 and 1.71 for predicting no change", "least_change_taken_as_resolved": "0.8 eV"}}, "failed": {"a barrier's change between two metals on one substrate": "an error of 0.44 eV, against a bar of 0.40 and 0.38 for predicting no change", "work of separation": "an error in a change of 1.04 J/m², against a bar of 0.45 and 0.54 for predicting no change"}}, "known_limit": "Against measurements of liquid metals on crystals with a gap, this method's works of separation did worse than predicting no change. They are those of ideal, clean faces, and can be many times the measured ones, above all on diamond, SiC and nitrides.", "warnings": ["Nothing tests how far the two crystals would react in time, or whether this interface could be grown. Other faces, endings or oxygen contents can give very different values."], "caution": "Some of these results are doubtful; see the notes after them.", "substrate": {"formula": "As2Se3", "space_group": "P2_1/c", "lattice_lengths_A": [4.306, 9.982, 12.828], "face": "(010)", "cells_in_the_ending": 1, "outer_planes_before_relaxing": "Se₂, As₂Se at 1.0 Å, As₂Se at 2.2 Å, Se₂ at 3.0 Å", "on_the_relaxed_bare_face": "each element's outermost atom lies at a depth of 0.0 Å for Se and 0.8 Å for As", "hse06_gap_eV": 1.96, "r2scan_rvv10_gap_without_spin_orbit_coupling_eV": 1.47, "spin_orbit_coupling_included": true, "bare_ionisation_energy_eV": 5.66, "bare_electron_affinity_eV": 3.69}, "film": {"formula": "SrTl", "space_group": "Pm-3m", "lattice_lengths_A": [4.033, 4.033, 4.033], "face": "(100)", "cells_in_the_ending": 1, "outer_planes_before_relaxing": "Sr, Tl at 2.0 Å", "on_the_relaxed_bare_face": "each element's outermost atom lies at a depth of 0.0 Å for Sr and 1.9 Å for Tl", "note": "The lattice lengths are the unstrained crystal's, and the bare levels the strained film's.", "bare_work_function_eV": 2.87}, "fit": "10 cells of SrTl(100) on 3 of As₂Se₃(010), with [03-1] along [101], in 156.6 Å² and 210 atoms; the film is strained by +1.3% and −5.0% in the plane and +2.1% along its normal", "values": {"electron_barrier_eV": 0.88, "hole_barrier_eV": 1.09, "work_of_separation_J_per_m2": 2.49, "shortest_distance_across_A": 2.8, "interface_dipole_eV": -1.7}, "standard_errors": {}, "definitions": {"electron_barrier_eV": "The substrate's conduction edge less the Fermi level.", "hole_barrier_eV": "The Fermi level less the substrate's valence edge.", "work_of_separation_J_per_m2": "The energy to part the interface into two relaxed slabs, with the film still strained.", "shortest_distance_across_A": "The shortest distance between an atom of the substrate and one of the film.", "interface_dipole_eV": "How far joining raises the film's levels against the substrate's, from where a common vacuum level puts them."}, "search": ["the learned potential PET-MAD, with D3's dispersion, relaxed 32 placings of 2 pairs of endings, and has a work of separation of 2.28 J/m² for this one", "As₂Se₃ ends, before relaxing and in one cell of its face, in Se₂, As₂Se at 1.0 Å, As₂Se at 2.2 Å, Se₂ at 3.0 Å", "SrTl ends, before relaxing and in one cell of its face, in Sr, Tl at 2.0 Å"], "other_endings": [], "bonding": "shortest distance across 2.80 Å (Tl–Se, the film's atom first); contacts within 1.17 times their covalent radii and 0.7 Å of both atoms' shortest: Tl–Se 3.8 per nm² at 2.80–3.00 Å, Sr–Se 21.1 per nm² at 2.89–3.26 Å, Sr–As 5.7 per nm² at 3.14–3.64 Å", "structure": {"cell_A": [[-0.109, 12.122, 0.0], [-12.919, 0.0, 0.0], [0.0, 0.0, 50.4]], "symbols": "Se Se As As Se Se As As Se Se Se Se As As Se Se As As Se Se Se Se As As Se Se As As Se Se Se Se As As Se Se As As Se Se Se Se As As Se Se As As Se Se Se Se As As Se Se As As Se Se Se Se As As Se Se As As Se Se Se Se As As Se Se As As Se Se Se Se As As Se Se As As Se Se Se Se As As Se Se As As Se Se Se Se As As Se Se As As Se Se Se Se As As Se Se As As Se Se Se Se As As Se Se As As Se Se Se Se As As Se Se As As Se Se Se Se As As Se Se As As Se Se Tl Sr Tl Sr Tl Sr Tl Sr Tl Sr Tl Sr Tl Sr Tl Sr Tl Sr Tl Sr Tl Sr Tl Sr Tl Sr Tl Sr Tl Sr Tl Sr Tl Sr Tl Sr Tl Sr Tl Sr Tl Sr Tl Sr Tl Sr Tl Sr Tl Sr Tl Sr Tl Sr Tl Sr Tl Sr Tl Sr", "substrate_atoms": 150, "positions_from_the_learned_potential_A": [[-6.3, 10.37, 7.34], [-6.23, 4.96, 7.5], [-4.76, 12.05, 8.19], [-4.67, 3.3, 8.33], [-8.28, 7.64, 8.39], [-6.08, 1.57, 9.33], [-6.87, 9.35, 9.42], [-6.87, 6.02, 9.54], [-8.44, 11.0, 10.25], [-8.4, 4.33, 10.43], [-4.49, 7.92, 12.33], [-4.44, 1.18, 12.61], [-6.0, 6.2, 13.17], [-6.0, 2.86, 13.39], [-6.81, 10.65, 13.44], [-4.6, 4.59, 14.4], [-8.21, 8.92, 14.44], [-8.1, 0.13, 14.66], [-6.64, 7.25, 15.23], [-6.59, 1.86, 15.51], [-6.44, 10.26, 17.32], [-6.39, 4.88, 17.6], [-4.93, 11.99, 18.16], [-4.82, 3.2, 18.38], [-8.43, 7.53, 18.43], [-6.22, 1.47, 19.39], [-7.02, 9.26, 19.44], [-7.03, 5.93, 19.65], [-8.59, 10.94, 20.22], [-8.54, 4.2, 20.5], [-4.49, 7.92, 22.31], [-4.44, 1.18, 22.59], [-6.0, 6.2, 23.16], [-6.0, 2.86, 23.37], [-6.81, 10.65, 23.42], [-4.6, 4.59, 24.38], [-8.21, 8.92, 24.43], [-8.1, 0.13, 24.64], [-6.64, 7.25, 25.21], [-6.59, 1.86, 25.49], [-6.86, 10.1, 27.38], [-7.71, 3.94, 28.13], [-5.13, 11.62, 28.01], [-5.87, 1.54, 28.9], [-8.85, 7.63, 28.27], [-6.71, 1.72, 31.29], [-7.73, 9.41, 29.53], [-7.28, 5.98, 29.24], [-9.51, 8.77, 32.0], [-8.13, 5.36, 31.62], [-1.99, 10.37, 7.34], [-1.93, 4.96, 7.5], [-0.45, 12.05, 8.19], [-0.37, 3.3, 8.33], [-3.98, 7.64, 8.39], [-1.77, 1.57, 9.33], [-2.56, 9.35, 9.42], [-2.56, 6.02, 9.54], [-4.14, 11.0, 10.25], [-4.09, 4.33, 10.43], [-0.18, 7.92, 12.33], [-0.13, 1.18, 12.61], [-1.69, 6.2, 13.17], [-1.7, 2.86, 13.39], [-2.5, 10.65, 13.44], [-0.29, 4.59, 14.4], [-3.91, 8.92, 14.44], [-3.79, 0.13, 14.66], [-2.34, 7.25, 15.23], [-2.28, 1.86, 15.51], [-2.13, 10.26, 17.32], [-2.08, 4.88, 17.6], [-0.63, 11.99, 18.16], [-0.51, 3.2, 18.38], [-4.12, 7.53, 18.43], [-1.91, 1.47, 19.39], [-2.72, 9.26, 19.44], [-2.72, 5.93, 19.65], [-4.29, 10.94, 20.22], [-4.23, 4.2, 20.5], [-0.18, 7.92, 22.31], [-0.13, 1.18, 22.59], [-1.69, 6.2, 23.16], [-1.7, 2.86, 23.37], [-2.5, 10.65, 23.42], [-0.29, 4.59, 24.38], [-3.91, 8.92, 24.43], [-3.79, 0.13, 24.64], [-2.34, 7.25, 25.21], [-2.28, 1.86, 25.49], [-2.07, 10.45, 27.11], [-3.51, 4.45, 28.58], [-0.4, 11.92, 27.92], [-1.19, 3.71, 28.56], [-4.46, 7.97, 28.17], [-1.57, 1.52, 29.44], [-3.46, 9.96, 29.06], [-2.86, 6.63, 29.33], [-5.36, 10.36, 32.07], [-3.99, 6.44, 31.59], [-10.61, 10.37, 7.34], [-10.54, 4.96, 7.5], [-9.07, 12.05, 8.19], [-8.98, 3.3, 8.33], [-12.59, 7.64, 8.39], [-10.39, 1.57, 9.33], [-11.17, 9.35, 9.42], [-11.17, 6.02, 9.54], [-12.75, 11.0, 10.25], [-12.7, 4.33, 10.43], [-8.8, 7.92, 12.33], [-8.74, 1.18, 12.61], [-10.3, 6.2, 13.17], [-10.31, 2.86, 13.39], [-11.11, 10.65, 13.44], [-8.91, 4.59, 14.4], [-12.52, 8.92, 14.44], [-12.4, 0.13, 14.66], [-10.95, 7.25, 15.23], [-10.89, 1.86, 15.51], [-10.75, 10.26, 17.32], [-10.69, 4.88, 17.6], [-9.24, 11.99, 18.16], [-9.12, 3.2, 18.38], [-12.74, 7.53, 18.43], [-10.53, 1.47, 19.39], [-11.33, 9.26, 19.44], [-11.34, 5.93, 19.65], [-12.9, 10.94, 20.22], [-12.85, 4.2, 20.5], [-8.8, 7.92, 22.31], [-8.74, 1.18, 22.59], [-10.3, 6.2, 23.16], [-10.31, 2.86, 23.37], [-11.11, 10.65, 23.42], [-8.91, 4.59, 24.38], [-12.52, 8.92, 24.43], [-12.4, 0.13, 24.64], [-10.95, 7.25, 25.21], [-10.89, 1.86, 25.49], [-10.42, 11.1, 27.62], [-11.07, 4.85, 27.59], [-9.22, 0.66, 29.01], [-9.81, 3.27, 29.08], [-12.62, 8.21, 28.11], [-10.56, 0.55, 31.18], [-12.0, 10.26, 29.26], [-11.03, 6.67, 29.12], [-1.53, 11.34, 31.95], [-0.26, 4.55, 30.73], [-11.96, 4.09, 43.06], [-1.63, 5.31, 41.03], [-11.96, 4.09, 39.04], [-1.66, 5.28, 36.93], [-11.78, 3.98, 34.79], [-1.79, 5.19, 33.18], [-8.09, 5.3, 43.06], [-10.69, 6.52, 41.03], [-8.1, 5.31, 39.04], [-10.77, 6.49, 36.94], [-8.21, 5.44, 34.88], [-10.97, 6.25, 32.29], [-4.23, 6.51, 43.06], [-6.82, 7.73, 41.03], [-4.23, 6.52, 39.04], [-6.83, 7.76, 36.97], [-4.37, 6.6, 35.01], [-6.68, 7.8, 32.28], [-10.63, 0.45, 43.06], [-0.31, 1.67, 41.03], [-10.64, 0.46, 39.04], [-0.36, 1.74, 36.91], [-10.79, 0.63, 34.89], [-0.19, 1.89, 32.22], [-6.77, 1.67, 43.06], [-9.36, 2.88, 41.03], [-6.77, 1.67, 39.04], [-9.28, 2.89, 36.91], [-6.49, 1.48, 34.82], [-9.24, 2.81, 32.59], [-2.9, 2.88, 43.06], [-5.5, 4.09, 41.03], [-2.91, 2.88, 39.04], [-5.47, 4.05, 36.88], [-3.1, 2.46, 34.56], [-5.55, 4.11, 32.68], [-9.42, 8.94, 43.06], [-12.01, 10.16, 41.03], [-9.42, 8.94, 39.04], [-12.01, 10.17, 36.9], [-9.32, 8.7, 34.87], [-11.89, 10.26, 32.72], [-5.55, 10.15, 43.06], [-8.15, 11.37, 41.03], [-5.56, 10.16, 39.04], [-8.23, 11.36, 36.84], [-5.53, 10.28, 34.92], [-8.13, 11.38, 32.3], [-1.69, 11.36, 43.06], [-4.17, 0.46, 41.03], [-1.69, 11.37, 39.04], [-4.15, 0.43, 37.05], [-1.79, 11.59, 34.86], [-3.91, 0.7, 31.24], [-0.36, 7.73, 43.06], [-2.96, 8.94, 41.03], [-0.37, 7.73, 39.04], [-2.88, 8.95, 36.92], [-0.26, 7.74, 34.81], [-2.88, 8.94, 32.78]], "relaxed_positions_A": [[-6.3, 10.37, 7.34], [-6.23, 4.96, 7.5], [-4.76, 12.05, 8.19], [-4.67, 3.3, 8.33], [-8.28, 7.64, 8.39], [-6.08, 1.57, 9.33], [-6.87, 9.35, 9.42], [-6.87, 6.02, 9.54], [-8.44, 11.0, 10.25], [-8.4, 4.33, 10.43], [-4.49, 7.92, 12.33], [-4.44, 1.18, 12.61], [-6.0, 6.2, 13.17], [-6.0, 2.86, 13.39], [-6.81, 10.65, 13.44], [-4.6, 4.59, 14.4], [-8.21, 8.92, 14.44], [-8.1, 0.13, 14.66], [-6.64, 7.25, 15.23], [-6.59, 1.86, 15.51], [-6.44, 10.26, 17.32], [-6.39, 4.88, 17.6], [-4.93, 11.99, 18.16], [-4.82, 3.2, 18.38], [-8.43, 7.53, 18.43], [-6.22, 1.47, 19.39], [-7.02, 9.26, 19.44], [-7.03, 5.93, 19.65], [-8.59, 10.94, 20.22], [-8.54, 4.2, 20.5], [-4.49, 7.92, 22.31], [-4.44, 1.18, 22.59], [-6.0, 6.2, 23.16], [-6.0, 2.86, 23.37], [-6.81, 10.65, 23.42], [-4.6, 4.59, 24.38], [-8.21, 8.92, 24.43], [-8.1, 0.13, 24.64], [-6.64, 7.25, 25.21], [-6.59, 1.86, 25.49], [-6.4, 10.15, 26.86], [-8.28, 4.2, 28.13], [-5.08, 11.87, 27.83], [-6.58, 0.92, 29.14], [-8.81, 7.82, 28.07], [-6.66, 1.54, 32.64], [-7.24, 9.49, 28.98], [-7.12, 6.21, 28.57], [-9.52, 8.64, 32.25], [-8.09, 5.12, 32.51], [-1.99, 10.37, 7.34], [-1.93, 4.96, 7.5], [-0.45, 12.05, 8.19], [-0.37, 3.3, 8.33], [-3.98, 7.64, 8.39], [-1.77, 1.57, 9.33], [-2.56, 9.35, 9.42], [-2.56, 6.02, 9.54], [-4.14, 11.0, 10.25], [-4.09, 4.33, 10.43], [-0.18, 7.92, 12.33], [-0.13, 1.18, 12.61], [-1.69, 6.2, 13.17], [-1.7, 2.86, 13.39], [-2.5, 10.65, 13.44], [-0.29, 4.59, 14.4], [-3.91, 8.92, 14.44], [-3.79, 0.13, 14.66], [-2.34, 7.25, 15.23], [-2.28, 1.86, 15.51], [-2.13, 10.26, 17.32], [-2.08, 4.88, 17.6], [-0.63, 11.99, 18.16], [-0.51, 3.2, 18.38], [-4.12, 7.53, 18.43], [-1.91, 1.47, 19.39], [-2.72, 9.26, 19.44], [-2.72, 5.93, 19.65], [-4.29, 10.94, 20.22], [-4.23, 4.2, 20.5], [-0.18, 7.92, 22.31], [-0.13, 1.18, 22.59], [-1.69, 6.2, 23.16], [-1.7, 2.86, 23.37], [-2.5, 10.65, 23.42], [-0.29, 4.59, 24.38], [-3.91, 8.92, 24.43], [-3.79, 0.13, 24.64], [-2.34, 7.25, 25.21], [-2.28, 1.86, 25.49], [-1.99, 10.65, 27.11], [-2.71, 4.85, 28.25], [-0.57, 12.32, 28.07], [-0.68, 3.72, 28.87], [-4.11, 8.05, 28.3], [-1.92, 1.29, 29.64], [-3.36, 10.21, 29.03], [-2.5, 6.8, 29.6], [-5.62, 9.94, 32.56], [-3.89, 6.27, 31.65], [-10.61, 10.37, 7.34], [-10.54, 4.96, 7.5], [-9.07, 12.05, 8.19], [-8.98, 3.3, 8.33], [-12.59, 7.64, 8.39], [-10.39, 1.57, 9.33], [-11.17, 9.35, 9.42], [-11.17, 6.02, 9.54], [-12.75, 11.0, 10.25], [-12.7, 4.33, 10.43], [-8.8, 7.92, 12.33], [-8.74, 1.18, 12.61], [-10.3, 6.2, 13.17], [-10.31, 2.86, 13.39], [-11.11, 10.65, 13.44], [-8.91, 4.59, 14.4], [-12.52, 8.92, 14.44], [-12.4, 0.13, 14.66], [-10.95, 7.25, 15.23], [-10.89, 1.86, 15.51], [-10.75, 10.26, 17.32], [-10.69, 4.88, 17.6], [-9.24, 11.99, 18.16], [-9.12, 3.2, 18.38], [-12.74, 7.53, 18.43], [-10.53, 1.47, 19.39], [-11.33, 9.26, 19.44], [-11.34, 5.93, 19.65], [-12.9, 10.94, 20.22], [-12.85, 4.2, 20.5], [-8.8, 7.92, 22.31], [-8.74, 1.18, 22.59], [-10.3, 6.2, 23.16], [-10.31, 2.86, 23.37], [-11.11, 10.65, 23.42], [-8.91, 4.59, 24.38], [-12.52, 8.92, 24.43], [-12.4, 0.13, 24.64], [-10.95, 7.25, 25.21], [-10.89, 1.86, 25.49], [-10.18, 11.97, 28.39], [-11.79, 5.32, 27.95], [-8.26, -0.66, 29.88], [-10.11, 4.44, 29.57], [-12.31, 8.86, 28.05], [-10.75, 0.44, 32.42], [-11.99, 10.77, 29.45], [-11.19, 7.11, 29.4], [-1.86, 11.12, 32.5], [-0.27, 4.36, 31.17], [-12.01, 3.96, 43.61], [-1.69, 5.17, 41.58], [-12.01, 3.96, 39.6], [-1.69, 5.18, 37.45], [-12.0, 4.0, 35.27], [-1.81, 5.15, 33.6], [-8.14, 5.17, 43.61], [-10.74, 6.38, 41.58], [-8.15, 5.17, 39.6], [-10.74, 6.32, 37.44], [-8.1, 5.47, 35.37], [-10.91, 6.05, 32.41], [-4.28, 6.38, 43.61], [-6.88, 7.6, 41.58], [-4.28, 6.38, 39.6], [-6.91, 7.69, 37.47], [-4.46, 6.42, 35.59], [-6.79, 7.51, 31.41], [-10.68, 0.32, 43.61], [-0.36, 1.54, 41.58], [-10.69, 0.32, 39.6], [-0.37, 1.6, 37.38], [-10.91, 0.26, 35.34], [-0.51, 1.67, 32.55], [-6.82, 1.53, 43.61], [-9.42, 2.75, 41.58], [-6.82, 1.54, 39.6], [-9.39, 2.74, 37.42], [-6.44, 1.36, 35.42], [-9.26, 2.69, 33.51], [-2.95, 2.74, 43.61], [-5.55, 3.96, 41.58], [-2.96, 2.75, 39.6], [-5.55, 3.91, 37.44], [-3.04, 2.39, 35.08], [-5.41, 4.1, 33.24], [-9.47, 8.8, 43.61], [-12.06, 10.02, 41.58], [-9.47, 8.81, 39.6], [-12.11, 9.99, 37.37], [-9.59, 8.6, 35.24], [-12.12, 9.92, 32.82], [-5.6, 10.02, 43.61], [-8.2, 11.23, 41.58], [-5.61, 10.02, 39.6], [-8.29, 11.25, 37.37], [-5.54, 10.13, 35.43], [-8.26, 11.14, 33.14], [-1.74, 11.23, 43.61], [-4.23, 0.32, 41.58], [-1.74, 11.23, 39.6], [-4.17, 0.29, 37.54], [-1.89, 11.45, 35.34], [-4.31, 0.23, 31.38], [-0.41, 7.59, 43.61], [-3.01, 8.81, 41.58], [-0.42, 7.6, 39.6], [-2.92, 8.8, 37.43], [-0.06, 7.48, 35.17], [-3.12, 8.66, 33.41]], "largest_force_eV_per_A": 0.058}, "notes_on_the_results": {"warnings": ["The joined cell has rearranged, moving an atom of Se in As₂Se₃ by 3.3 Å and an atom of Sr in SrTl by 2.0 Å, and another search could end elsewhere.", "The crystals have begun to react or mix, and the values include that. These atoms have lost at least half of their shortest bonds to their own crystal, and are bonded to the other: 3 As of As₂Se₃ (from Se to Sr), 4 Se of As₂Se₃ (from As to Tl), 4 Se of As₂Se₃ (from As to Sr) and 2 Sr of SrTl (from Tl to Se)."]}, "run_times": ["structure search with the learned potential PET-MAD and D3 (210 atoms): 677 s on 16 vCPUs (AMD EPYC).", "r²SCAN+rVV10 potentials and edges of a bulk crystal in our DFT code (20 atoms): 7 s on 16 vCPUs (AMD EPYC).", "HSE06 band edges of a bulk crystal in our DFT code (20 atoms): 35 s on 16 vCPUs (AMD EPYC).", "r²SCAN+rVV10 relaxation of a slab in our DFT code, 3 runs (150 to 210 atoms): 373 to 3,744 s each on 16 vCPUs (AMD EPYC).", "r²SCAN+rVV10 single point of a slab in our DFT code (210 atoms): 779 s on 60 vCPUs (AMD EPYC).", "r²SCAN+rVV10 single point of a slab in our DFT code (150 atoms): 819 s on 16 vCPUs (AMD EPYC).", "r²SCAN+rVV10 relaxation of a slab in our DFT code (60 atoms): 156 s on 16 vCPUs (AMD EPYC).", "r²SCAN+rVV10 single point of a slab in our DFT code (60 atoms): 217 s on 16 vCPUs (AMD EPYC)."]}